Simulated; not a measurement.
{"material": "F-43m CdS(110) on P4/nmm LaSF(001)", "family": "junctions of semiconductors and insulators", "design": {"substrate": "LaSF", "film": "CdS F-43m", "fit": 1}, "method": "One abrupt interface between two stoichiometric slabs in vacuum, at 0 K, with the film strained to the substrate. Indices are on the axes of each space group's standard setting. Each crystal was relaxed beforehand in r²SCAN+rVV10 in VASP. The learned potential PET-MAD ranked its faces and endings, and with D3 chose the arrangement, and but for magnetic metals and some other magnets set the film's thinning and inner displacements and each slab's far face, which DFT holds as they are. r²SCAN+rVV10 in our DFT code (PAW, 480 eV, dipole correction) relaxed up to 6 Å on each side of the interface, and the same atoms of each slab alone, for up to three pairs of endings. The values are those of the pair with the highest work of separation less the cost of its two cuts, which is the potential's less what the bare slabs gain in DFT. Band edges are those of the unstrained bulk crystals in HSE06, plus any spin–orbit shift from r²SCAN in VASP, lined up by the atoms' potentials in each slab's middle, and followed to the interface along any field there.", "check_against_measurements": {"summary": "The valence offsets were compared with published measurements on 103 pairs, whatever face was measured, and the conduction offsets on 40, many of them derived from measured gaps. They were 0.91 and 0.93 eV off (root mean square). Half of the valence offsets were within 0.38 eV, but 19 missed by over 1 eV, and the worst by 3.9 eV. Sorted afterwards, those with a face that is said to be made neutral by a partly filled plane, or with a warning of a field, did no better than predicting no change, and those with a gap of over 6 eV were about 1.2 eV off. The work and the dipole are unchecked. About a fifth of the library was added after this comparison: most of its magnets, ordered alloys and semimetals, every crystal of over 24 atoms, and those with Pr, Nd or a noble gas.", "properties": {"valence offset": {"bar": "missed, with a mean error in a change of 0.92 eV, against a bar of 0.35 and 1.76 for predicting no change", "least_change_taken_as_resolved": "0.95 eV"}, "conduction offset": {"bar": "missed, with a mean error in a change of 0.70 eV, against a bar of 0.35 and 1.42 for predicting no change", "least_change_taken_as_resolved": "0.95 eV"}}}, "known_limit": "Our DFT code often warns that a k-mesh, which is shifted off Γ, lacks the crystal's symmetry. For 107 bulk crystals with that warning, the HSE06 gaps were within 0.1 eV of VASP's. Its effect on the slabs is untested.", "warnings": ["Nothing tests how far the two crystals would react in time, or whether this interface could be grown. Other faces, endings or oxygen contents can give very different values."], "substrate": {"formula": "LaSF", "space_group": "P4/nmm", "lattice_lengths_A": [4.039, 4.039, 6.932], "face": "(001)", "cells_in_the_ending": 1, "outer_planes_before_relaxing": "S, La at 0.8 Å, F₂ at 2.4 Å", "on_the_relaxed_bare_face": "each element's outermost atom lies at a depth of 0.0 Å for S, 0.9 Å for La and 2.5 Å for F", "hse06_gap_eV": 2.35, "r2scan_rvv10_gap_without_spin_orbit_coupling_eV": 1.82, "spin_orbit_coupling_included": true, "bare_ionisation_energy_eV": 7.01, "bare_electron_affinity_eV": 4.66}, "film": {"formula": "CdS", "space_group": "F-43m", "lattice_lengths_A": [5.862, 5.862, 5.862], "face": "(110)", "cells_in_the_ending": 1, "outer_planes_before_relaxing": "CdS, CdS at 2.1 Å", "on_the_relaxed_bare_face": "each element's outermost atom lies at a depth of 0.0 Å for S and 0.7 Å for Cd", "note": "The lattice lengths are the unstrained crystal's, and the bare levels the strained film's.", "hse06_gap_eV": 2.11, "r2scan_rvv10_gap_without_spin_orbit_coupling_eV": 1.5, "spin_orbit_coupling_included": true, "bare_ionisation_energy_eV": 6.72, "bare_electron_affinity_eV": 4.61}, "fit": "2 cells of CdS(110) on 3 of LaSF(001), with [1-10] along [100], in 48.9 Å² and 98 atoms; the film is strained by +3.3% and −2.6% in the plane and −1.1% along its normal", "values": {"valence_offset_eV": 0.59, "conduction_offset_eV": 0.35, "work_of_separation_J_per_m2": 0.75, "shortest_distance_across_A": 2.61, "interface_dipole_eV": 0.3, "alignment": "staggered (type II), with the lower conduction edge in LaSF and the higher valence edge in CdS"}, "standard_errors": {}, "definitions": {"valence_offset_eV": "The film's valence edge less the substrate's.", "conduction_offset_eV": "The film's conduction edge less the substrate's.", "work_of_separation_J_per_m2": "The energy to part the interface into two relaxed slabs, with the film still strained.", "shortest_distance_across_A": "The shortest distance between an atom of the substrate and one of the film.", "interface_dipole_eV": "How far joining raises the film's levels against the substrate's, from where a common vacuum level puts them."}, "search": ["the learned potential PET-MAD, with D3's dispersion, relaxed 32 placings, and has a work of separation of 0.77 J/m² for this one", "LaSF ends, before relaxing and in one cell of its face, in S, La at 0.8 Å, F₂ at 2.4 Å", "CdS ends, before relaxing and in one cell of its face, in CdS, CdS at 2.1 Å"], "other_endings": [], "bonding": "shortest distance across 2.61 Å (Cd–S, the film's atom first); contacts within 1.17 times their covalent radii and 0.7 Å of both atoms' shortest: Cd–S 4.1 per nm² at 2.61 Å, S–La 4.1 per nm² at 3.00–3.07 Å", "structure": {"cell_A": [[4.039, 0.0, 0.0], [0.0, 12.116, 0.0], [0.0, 0.0, 56.0]], "symbols": "S La F F La S S La F F La S S La F F La S S La F F La S S La F F La S S La F F La S S La F F La S S La F F La S S La F F La S Cd S Cd S Cd S Cd S Cd S Cd S Cd S Cd S Cd S Cd S Cd S Cd S Cd S Cd S Cd S Cd S Cd S Cd S Cd S Cd S Cd S Cd S", "substrate_atoms": 54, "positions_from_the_learned_potential_A": [[2.02, 0.0, 7.15], [0.0, 2.01, 8.04], [0.01, 12.11, 9.66], [2.02, 2.02, 9.66], [2.02, 12.11, 11.26], [0.0, 2.02, 12.09], [2.02, 0.0, 14.19], [0.0, 2.02, 15.02], [0.0, 0.0, 16.61], [2.02, 2.02, 16.61], [2.02, 0.0, 18.2], [0.0, 2.02, 19.02], [2.02, 0.0, 21.13], [4.04, 1.99, 21.93], [0.0, 12.09, 23.66], [2.02, 1.98, 23.53], [2.02, 0.02, 25.29], [4.03, 2.18, 25.89], [2.02, 4.04, 7.15], [0.0, 6.05, 8.04], [0.01, 4.03, 9.66], [2.02, 6.05, 9.66], [2.02, 4.04, 11.26], [0.0, 6.06, 12.09], [2.02, 4.04, 14.19], [0.0, 6.06, 15.02], [0.0, 4.04, 16.61], [2.02, 6.06, 16.61], [2.02, 4.04, 18.2], [0.0, 6.06, 19.02], [2.02, 4.04, 21.13], [4.04, 6.08, 21.91], [0.0, 4.03, 23.42], [2.02, 6.09, 23.49], [2.02, 4.09, 24.97], [4.03, 5.92, 25.92], [2.02, 8.08, 7.15], [0.0, 10.09, 8.04], [0.01, 8.07, 9.66], [2.02, 10.09, 9.66], [2.02, 8.08, 11.26], [0.0, 10.1, 12.09], [2.02, 8.08, 14.19], [0.0, 10.1, 15.02], [0.0, 8.08, 16.61], [2.02, 10.1, 16.61], [2.02, 8.08, 18.2], [0.0, 10.1, 19.02], [2.02, 8.08, 21.13], [0.0, 10.09, 22.01], [0.0, 8.1, 23.61], [2.02, 10.1, 23.64], [2.01, 7.98, 25.26], [4.03, 10.1, 26.15], [4.02, 8.25, 48.18], [2.0, 7.03, 48.85], [2.0, 5.62, 46.79], [4.02, 4.1, 46.6], [4.02, 8.63, 44.56], [2.0, 7.1, 44.65], [2.0, 5.65, 42.57], [4.02, 4.12, 42.57], [4.02, 8.68, 40.52], [2.0, 7.15, 40.52], [2.0, 5.65, 38.47], [4.02, 4.12, 38.47], [4.02, 8.68, 36.42], [2.0, 7.15, 36.42], [2.0, 5.65, 34.37], [4.02, 4.12, 34.37], [4.02, 8.5, 32.44], [2.0, 6.99, 32.22], [2.01, 5.69, 29.96], [4.03, 4.09, 30.05], [4.03, 8.95, 28.51], [2.01, 7.5, 28.21], [4.02, 2.19, 48.18], [2.0, 0.97, 48.85], [2.0, 11.68, 46.79], [4.02, 10.16, 46.6], [4.02, 2.58, 44.56], [2.0, 1.05, 44.65], [2.0, 11.71, 42.57], [4.02, 10.18, 42.57], [4.02, 2.62, 40.52], [2.0, 1.09, 40.52], [2.0, 11.71, 38.47], [4.02, 10.18, 38.47], [4.02, 2.62, 36.42], [2.0, 1.09, 36.42], [2.0, 11.71, 34.37], [4.02, 10.18, 34.37], [4.02, 2.76, 32.24], [2.0, 1.23, 32.4], [2.01, 11.68, 30.52], [4.03, 10.22, 30.62], [4.04, 2.13, 28.49], [2.02, 0.64, 28.28]], "relaxed_positions_A": [[2.02, 0.0, 7.15], [0.0, 2.01, 8.04], [0.01, 12.11, 9.66], [2.02, 2.02, 9.66], [2.02, 12.11, 11.26], [0.0, 2.02, 12.09], [2.02, 0.0, 14.19], [0.0, 2.02, 15.02], [0.0, 0.0, 16.61], [2.02, 2.02, 16.61], [2.02, 0.0, 18.2], [0.0, 2.02, 19.02], [2.02, 0.0, 21.13], [4.04, 1.99, 21.93], [-0.0, 12.09, 23.65], [2.02, 1.97, 23.52], [2.02, 0.02, 25.26], [4.04, 2.18, 25.87], [2.02, 4.04, 7.15], [0.0, 6.05, 8.04], [0.01, 4.03, 9.66], [2.02, 6.05, 9.66], [2.02, 4.04, 11.26], [0.0, 6.06, 12.09], [2.02, 4.04, 14.19], [0.0, 6.06, 15.02], [0.0, 4.04, 16.61], [2.02, 6.06, 16.61], [2.02, 4.04, 18.2], [0.0, 6.06, 19.02], [2.02, 4.04, 21.13], [4.04, 6.09, 21.92], [-0.0, 4.03, 23.41], [2.02, 6.11, 23.47], [2.02, 4.09, 24.93], [4.04, 5.92, 25.89], [2.02, 8.08, 7.15], [0.0, 10.09, 8.04], [0.01, 8.07, 9.66], [2.02, 10.09, 9.66], [2.02, 8.08, 11.26], [0.0, 10.1, 12.09], [2.02, 8.08, 14.19], [0.0, 10.1, 15.02], [0.0, 8.08, 16.61], [2.02, 10.1, 16.61], [2.02, 8.08, 18.2], [0.0, 10.1, 19.02], [2.02, 8.08, 21.13], [-0.0, 10.09, 22.01], [-0.0, 8.11, 23.6], [2.02, 10.1, 23.64], [2.02, 7.99, 25.24], [4.04, 10.1, 26.14], [4.02, 8.24, 48.18], [2.01, 7.03, 48.86], [2.01, 5.62, 46.79], [4.02, 4.09, 46.61], [4.02, 8.63, 44.56], [2.0, 7.1, 44.66], [2.0, 5.65, 42.57], [4.02, 4.11, 42.57], [4.02, 8.67, 40.52], [2.0, 7.14, 40.52], [2.0, 5.65, 38.47], [4.02, 4.11, 38.47], [4.02, 8.67, 36.42], [2.0, 7.14, 36.42], [2.0, 5.65, 34.37], [4.02, 4.11, 34.37], [4.02, 8.49, 32.44], [2.0, 6.98, 32.22], [2.01, 5.69, 29.95], [4.03, 4.1, 30.04], [4.03, 8.97, 28.49], [2.01, 7.52, 28.2], [4.02, 2.18, 48.18], [2.01, 0.97, 48.86], [2.01, 11.68, 46.79], [4.02, 10.15, 46.61], [4.02, 2.57, 44.56], [2.0, 1.04, 44.66], [2.0, 11.7, 42.57], [4.02, 10.17, 42.57], [4.02, 2.62, 40.52], [2.0, 1.08, 40.52], [2.0, 11.7, 38.47], [4.02, 10.17, 38.47], [4.02, 2.62, 36.42], [2.0, 1.08, 36.42], [2.0, 11.7, 34.37], [4.02, 10.17, 34.37], [4.02, 2.76, 32.24], [2.0, 1.23, 32.4], [2.01, 11.67, 30.54], [4.03, 10.22, 30.62], [4.03, 2.11, 28.48], [2.02, 0.61, 28.28]], "largest_force_eV_per_A": 0.033}, "run_times": ["structure search with the learned potential PET-MAD and D3 (98 atoms): 144 s on 16 vCPUs (AMD EPYC).", "r²SCAN+rVV10 potentials and edges of a bulk crystal in our DFT code, 2 runs (2 to 6 atoms): 9 to 13 s each on 16 vCPUs (Intel Xeon).", "HSE06 band edges of a bulk crystal in our DFT code, 2 runs (2 to 6 atoms): 7 to 19 s each on 16 vCPUs (Intel Xeon).", "r²SCAN+rVV10 relaxation of a slab in our DFT code, 3 runs (44 to 98 atoms): 31 to 124 s each on 16 vCPUs (AMD EPYC).", "r²SCAN+rVV10 single point of a slab in our DFT code, 3 runs (44 to 98 atoms): 18 to 89 s each on 16 vCPUs (AMD EPYC)."]}